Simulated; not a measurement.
{"material": "One layer of PtSe₂ on one polar layer of CuBiP₂S₆, in both of its polarities", "series": ["One layer of a semiconductor on one of CuBiP₂S₆: the semiconductor, and with it the polar layer's strain changes", "One layer of PtSe₂ on one polar layer: the polar layer, and with it that layer's strain changes"], "method": "Plane-wave PAW DFT in VASP, with static nuclei and a dipole correction, for a free-standing stack. It's relaxed in r²SCAN+rVV10 at 600 eV and 6×6 k-points, and again in each of rev-vdW-DF2 and optB86b-vdW, on that method's own lattice. The cell has √3×√3 of the semiconductor, on its own lattice, over 1×1 of the polar layer, which is strained to fit it. Their lattices are 30° apart. HSE06-D3(BJ) gives single points on the r²SCAN+rVV10 structures, at 450 eV and 3×3 k-points. Levels are generalised Kohn–Sham ones, on the mesh and the lines of symmetry, or for HSE06 on its mesh and at the main method's edges and valleys. Spin–orbit coupling is left out unless it's named, and starts with spin were tried in r²SCAN+rVV10. Each layer's type of structure is assumed, and it may never have been made in that form. In each polarity, every registry in which the layers share a threefold axis was roughly relaxed in rev-vdW-DF2, with the semiconductor as it is and turned by 60°, and all methods take the lowest. No lower symmetry was tried. The FFT grids are set by hand, so that compared runs share them, and VASP warns wherever one is under its accurate size.", "definitions": "The binding energy is against the layers alone on the same lattice, per area of one interface, and a spacing is between the facing planes of atoms. The potential's step is the electrostatic potential in the vacuum above less that below, and so is positive where the dipole points up. An electron's vacuum level is that much higher below than above. The polarisation is the dipole per area, which is ε₀ times the step. The moved electrons are those that cross the middle of a gap as the layers are put together. A layer's edge is its highest filled or lowest empty state that lies mostly on its atoms, and is null if under 70% of that state does, if it may be a nearly free state, if the filled and empty bands cross, or if none was among the calculated bands.", "known_errors": ["These junctions weren't checked against measurements. The polar layer's strain moves its band edges, and a real junction would have a moiré in its place.", "These methods' gaps, HSE06's included, are usually under a free layer's quasiparticle gap, so they can close the gap, and move charge across it, where a real junction wouldn't.", "That coupling would move an edge on those atoms by tenths of an eV, and usually narrow the gap."], "doubts": ["HSE06-D3(BJ)'s energy between the polarities is probably too large. In the first four junctions with Cu it was about twice r²SCAN+rVV10's, and nearly all from D3's pairwise term."], "layers_from_the_bottom": [{"layer": "CuBiP₂S₆", "structure": "of CuInP₂S₆'s type", "r²SCAN+rVV10": {"own_lattice_constant_A": 6.25, "strain_percent": 2.18, "size_of_its_own_step_V": 0.276}}, {"layer": "PtSe₂", "structure": "octahedral (T)", "r²SCAN+rVV10": {"own_lattice_constant_A": 3.687, "strain_percent": 0.0, "size_of_its_own_step_V": 0.0}}], "polarities": {"its dipole towards the semiconductor, which lies on its side with the Cu": {"binding_energy_meV_per_A2": {"r²SCAN+rVV10": 17.86}, "spacing_A": {"r²SCAN+rVV10": 3.05, "rev-vdW-DF2": 2.87, "optB86b-vdW": 2.9}, "potential's_step_V": {"r²SCAN+rVV10": 0.261, "rev-vdW-DF2": 0.307, "optB86b-vdW": 0.299, "HSE06-D3(BJ)": 0.312}, "electrons_moved_up_to_the_semiconductor_1e12_per_cm2": {"r²SCAN+rVV10": [2.51]}, "gap_eV": {"r²SCAN+rVV10": 1.495, "rev-vdW-DF2": 1.147, "optB86b-vdW": 1.179, "HSE06": 1.942}, "valence_and_conduction_edges_against_the_vacuum_above_eV": {"r²SCAN+rVV10": [-5.872, -4.378], "rev-vdW-DF2": [-5.695, -4.548], "optB86b-vdW": [-5.666, -4.487], "HSE06": [-6.103, -4.162]}, "their_places_in_the_common_cell's_folded_zone": {"r²SCAN+rVV10": ["0.40 of the way from Γ to M, with 28% and 72% on the layers from the bottom", "0.71 of the way from Γ to K, with 6% and 94% on the layers from the bottom"], "HSE06": ["0.24 of the way from Γ to K, with 20% and 80% on the layers from the bottom", "0.71 of the way from Γ to K, with 6% and 94% on the layers from the bottom"]}, "alignment": {"r²SCAN+rVV10": "straddling, with the valence edge on the semiconductor and the conduction edge on the semiconductor", "rev-vdW-DF2": "mixed, with the valence edge on both and the conduction edge on the semiconductor", "optB86b-vdW": "mixed, with the valence edge on both and the conduction edge on the semiconductor", "HSE06": "straddling, with the valence edge on the semiconductor and the conduction edge on the semiconductor"}, "semiconductor's_valence_and_conduction_edges_over_the_polar_layer's_eV": {"r²SCAN+rVV10": [null, null], "rev-vdW-DF2": [null, null], "optB86b-vdW": [null, null], "HSE06": [0.547, null]}, "semiconductor's_edges_against_the_vacuum_below_the_polar_layer_eV": {"r²SCAN+rVV10": [-6.133, -4.638], "rev-vdW-DF2": [null, -4.855], "optB86b-vdW": [null, -4.786], "HSE06": [-6.416, -4.474]}}, "its dipole away from the semiconductor, which lies on its side without the Cu": {"binding_energy_meV_per_A2": {"r²SCAN+rVV10": 16.18}, "spacing_A": {"r²SCAN+rVV10": 3.14, "rev-vdW-DF2": 3.05, "optB86b-vdW": 3.05}, "potential's_step_V": {"r²SCAN+rVV10": -0.346, "rev-vdW-DF2": -0.326, "optB86b-vdW": -0.323, "HSE06-D3(BJ)": -0.333}, "electrons_moved_up_to_the_semiconductor_1e12_per_cm2": {"r²SCAN+rVV10": [1.56]}, "gap_eV": {"r²SCAN+rVV10": 1.563, "rev-vdW-DF2": 1.245, "optB86b-vdW": 1.266, "HSE06": 1.912}, "valence_and_conduction_edges_against_the_vacuum_above_eV": {"r²SCAN+rVV10": [-5.962, -4.399], "rev-vdW-DF2": [-5.859, -4.614], "optB86b-vdW": [-5.814, -4.548], "HSE06": [-6.102, -4.19]}, "their_places_in_the_common_cell's_folded_zone": {"r²SCAN+rVV10": ["0.27 of the way from Γ to M, with 3% and 97% on the layers from the bottom", "0.71 of the way from Γ to K, with 9% and 91% on the layers from the bottom"], "HSE06": ["Γ, with 0% and 100% on the layers from the bottom", "0.71 of the way from Γ to K, with 10% and 90% on the layers from the bottom"]}, "alignment": {"r²SCAN+rVV10": "straddling, with the valence edge on the semiconductor and the conduction edge on the semiconductor", "rev-vdW-DF2": "staggered, with the valence edge on the semiconductor and the conduction edge on the polar layer", "optB86b-vdW": "staggered, with the valence edge on the semiconductor and the conduction edge on the polar layer", "HSE06": "straddling, with the valence edge on the semiconductor and the conduction edge on the semiconductor"}, "semiconductor's_valence_and_conduction_edges_over_the_polar_layer's_eV": {"r²SCAN+rVV10": [0.548, -0.102], "rev-vdW-DF2": [null, 0.026], "optB86b-vdW": [null, 0.022], "HSE06": [0.833, -0.099]}, "semiconductor's_edges_against_the_vacuum_below_the_polar_layer_eV": {"r²SCAN+rVV10": [-5.617, -4.053], "rev-vdW-DF2": [-5.533, -4.263], "optB86b-vdW": [-5.491, -4.203], "HSE06": [-5.769, -3.857]}}}, "changes_as_the_dipole_turns_towards_the_semiconductor": {"energy_meV_per_A2": {"r²SCAN+rVV10": -1.67, "rev-vdW-DF2": -1.84, "optB86b-vdW": -1.83, "HSE06-D3(BJ)": -4.49}, "methods_agree_on_the_lower_polarity": "yes", "potential's_step_V": {"r²SCAN+rVV10": 0.607, "rev-vdW-DF2": 0.632, "optB86b-vdW": 0.622, "HSE06-D3(BJ)": 0.645}, "mean_electrostatic_potential_at_the_semiconductor's_atoms_over_the_polar_layer's_V": {"r²SCAN+rVV10": 0.346, "rev-vdW-DF2": 0.4, "optB86b-vdW": 0.387, "HSE06": 0.38}, "semiconductor's_valence_edge_over_the_polar_layer's_eV": {"HSE06": -0.286}}, "r²SCAN+rVV10_structure_with_the_dipole_towards_the_semiconductor": {"cell_A": [[5.5308, -3.1932, 0.0], [5.5308, 3.1932, 0.0], [0.0, 0.0, 24.0]], "fractional_positions": {"Cu": "0.0000 0.0000 0.4463", "Bi": "0.3333 0.3333 0.3694", "P": "0.6667 0.6667 0.4258; 0.6667 0.6667 0.3322", "S": "0.6599 0.9778 0.4517; 0.3483 0.9554 0.3093; 0.3623 0.6599 0.4517; 0.6963 0.3483 0.3093; 0.9778 0.3623 0.4517; 0.9554 0.6963 0.3093", "Se": "0.0000 0.0000 0.5787; 0.6663 0.9999 0.6896; 0.3333 0.3333 0.5790; 0.9999 0.3339 0.6896; 0.6667 0.6667 0.5797; 0.3339 0.6663 0.6896", "Pt": "0.3335 0.0002 0.6342; 0.6664 0.3335 0.6342; 0.0002 0.6664 0.6342"}}, "run_times": ["r²SCAN+rVV10 relaxation in VASP, 2 runs (3 atoms): 47 to 155 s each on 8 vCPUs (AMD EPYC).", "r²SCAN+rVV10 relaxation in VASP, 3 runs (10 atoms): 746 to 1,774 s each on 16 vCPUs (AMD EPYC).", "rev-vdW-DF2 relaxation in VASP (3 atoms): 85 s on 8 vCPUs (AMD EPYC).", "rev-vdW-DF2 relaxation in VASP, 17 runs (10 to 19 atoms): 416 to 2,064 s each on 16 vCPUs (AMD EPYC, Intel Xeon).", "r²SCAN+rVV10 relaxation in VASP, 2 runs (19 atoms): 1,148 to 1,787 s each on 32 vCPUs (AMD EPYC).", "r²SCAN+rVV10 single point and bands in VASP, 2 runs (19 atoms): 1,072 to 1,292 s each on 32 vCPUs (AMD EPYC).", "r²SCAN+rVV10 single points in VASP (9 atoms): 361 s on 16 vCPUs (AMD EPYC).", "rev-vdW-DF2 single point and bands in VASP, 2 runs (19 atoms): 499 to 633 s each on 32 vCPUs (AMD EPYC, Intel Xeon).", "rev-vdW-DF2 single point and bands with spin–orbit coupling in VASP, 2 runs (19 atoms): 2,629 to 2,834 s each on 32 vCPUs (AMD EPYC).", "rev-vdW-DF2 single points in VASP (9 atoms): 360 s on 8 vCPUs (AMD EPYC).", "optB86b-vdW relaxation in VASP (3 atoms): 74 s on 8 vCPUs (Intel Xeon).", "optB86b-vdW relaxation in VASP, 5 runs (10 to 19 atoms): 711 to 1,841 s each on 16 vCPUs (AMD EPYC).", "optB86b-vdW single point and bands in VASP, 2 runs (19 atoms): 617 to 680 s each on 32 vCPUs (AMD EPYC).", "optB86b-vdW single points in VASP (9 atoms): 523 s on 8 vCPUs (Intel Xeon).", "r²SCAN+rVV10 single points with spin in VASP, 2 runs (19 atoms): 1,730 to 2,779 s each on 32 vCPUs (AMD EPYC, Intel Xeon).", "r²SCAN+rVV10 single points of the layers, together and alone, in VASP, 2 runs (19 atoms): 491 to 616 s each on 32 vCPUs (AMD EPYC, Intel Xeon).", "HSE06-D3(BJ) single point in VASP, 2 runs (19 atoms): 899 to 1,465 s each on 32 vCPUs (AMD EPYC)."]}